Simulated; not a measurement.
{"series": "Clusters of 4 Mo atoms", "what_changes": "the substrate", "about": "These values are gathered from the members' own records, and the series may have further members that aren't given here. A pair of members is compared in the methods that have both. The methods disagree on it if two put it in opposite orders, each by more than any stated margin, and it's otherwise too close to tell if one is within that margin. Signs are counted likewise. A percentage is null where the mean size is within the margin. Agreement between methods doesn't show that they're right.", "quantities": [{"quantity": "heaped less flat, for the whole cluster (positive if flat is lower), in eV"}, {"quantity": "binding per atom, against lone adatoms, in eV", "methods_and_checks": ["Slab DFT in our DFT code, on the lowest flat and heaped clusters that a search with learned potentials and DFT found. Each semilocal method relaxed those, and any hybrid's or VASP's values are single points. A positive binding is a gain. One that breaks or much stretches a bond of the slab counts as reacted, and is used only where no other was found, or where most clusters react. A cluster is heaped if an atom sits on top of others, or stands over 1.2 Å above one and clearly further from the slab, so an upright one counts. Any other is called flat, and can be tilted, puckered or even three-dimensional. Either may be a saddle. This method missed our own marks against measurements. In r²SCAN+rVV10, dimers' binding on metals had a median error of 47% (0.09 eV; always guessing the measured median gives 34%), too strong in 6 of 14, with the right sign in 10 of 11 changes over 0.1 eV. Lone atoms' binding, nearly all on metals, had a median error of 26% (0.53 eV; always guessing the measured median gives 15%), too strong in 21 of 26, with the right sign in 48 of 62 changes over 0.1 eV. Whether the flat cluster of six is the lower gave the observed wetting in 50 of 59 pairs, and wrongly said 'wets' in 9 and 'does not wet' in 0, while guessing that metals alone are wetted gets 50. No nitride, silica or passivated face was among these. The search can miss a form's lowest cluster, and the slab, its mesh or a sheet's cell can be too small. A search of twice the effort from another seed, on 25 random pairs whose surface mostly stays intact, ended over 0.1 eV lower for 8 of 129 structures and as much higher for 1 (by at most 1.2 eV, or 11% of that one's binding against free atoms). It found 6 forms that the first hadn't, and missed 3. With a denser mesh (and a metal one layer thicker) or a wider sheet, the binding per atom of 12 clusters of four against free atoms moved by at most 0.09 eV (2%). Heaped less flat moved by at most 0.11 eV (10% of its mean size), but for one case whose new search missed the lowest heap, by 2.0 eV."], "members": [{"member": "Ag(111)", "note": "A reacted structure lies 0.9 eV lower in r²SCAN+rVV10. Its own record lists doubts.", "r²SCAN+rVV10": 1.53, "RPBE": 1.87, "PBEsol": 2.37}, {"member": "Al(111)", "note": "A reacted structure lies 3.4 eV lower in r²SCAN+rVV10. Its own record lists doubts.", "r²SCAN+rVV10": 1.35, "RPBE": 1.31, "PBEsol": 1.51}, {"member": "Co(0001)", "RPBE": 0.91, "r²SCAN+rVV10": 1.12}, {"member": "Cu(100)", "r²SCAN+rVV10": 1.56, "RPBE": 1.83}, {"member": "Cu(111)", "r²SCAN+rVV10": 1.42, "RPBE": 1.72, "PBEsol": 2.21}, {"member": "Ir(111)", "note": "Its own record lists doubts.", "r²SCAN+rVV10": 0.28, "RPBE": 0.24, "PBEsol": 0.36}, {"member": "Mo(110)", "r²SCAN+rVV10": 0.41, "RPBE": 0.34, "PBEsol": 0.46}, {"member": "Pt(111)", "note": "Its own record lists doubts.", "r²SCAN+rVV10": 0.49, "RPBE": 0.42, "PBEsol": 0.63}, {"member": "Rh(111)", "note": "A reacted structure lies 0.9 eV lower in PBEsol. Its own record lists doubts.", "PBEsol": 0.41, "r²SCAN+rVV10": 0.38, "RPBE": 0.34}, {"member": "Ru(0001)", "r²SCAN+rVV10": -0.01, "RPBE": 0.01, "PBEsol": 0.07}, {"member": "Ru(0001), with a quarter layer of O in hcp hollows (2×2)", "note": "A reacted structure lies 5.6 eV lower in r²SCAN+rVV10. Its own record lists doubts.", "r²SCAN+rVV10": 0.78, "PBEsol": 0.79}, {"member": "Ta(110)", "r²SCAN+rVV10": 0.49, "RPBE": 0.44, "PBEsol": 0.58}, {"member": "Ti(0001)", "note": "Its own record lists doubts.", "PBEsol": 0.58, "r²SCAN+rVV10": 0.76, "RPBE": 0.63}, {"member": "TiN(111), with a full layer of F in the places of the next N", "note": "Its flat form's atoms differ in height by 1.2 Å, so that form isn't a level layer. A reacted structure lies 4.5 eV lower in r²SCAN+rVV10. Its own record lists doubts.", "r²SCAN+rVV10": 2.06, "RPBE": 2.39, "PBEsol": 3.23}, {"member": "TiN(111), with a full layer of NH in the places of the next N", "note": "Its flat form's atoms differ in height by 1.2 Å, so that form isn't a level layer. A reacted structure lies 3.9 eV lower in r²SCAN+rVV10. Its own record lists doubts.", "r²SCAN+rVV10": 0.89, "RPBE": 0.88, "PBEsol": 0.77}, {"member": "TiN(111), with a full layer of O in the places of the next N", "r²SCAN+rVV10": 0.67, "RPBE": 0.69, "PBEsol": 0.47}, {"member": "TiN(111), with a full layer of O in the places of the next N, and H on one O in three", "note": "A reacted structure lies 2.2 eV lower in r²SCAN+rVV10. Its own record lists doubts.", "r²SCAN+rVV10": 1.61, "RPBE": 1.6, "PBEsol": 1.33}, {"member": "W(110)", "r²SCAN+rVV10": 0.28, "RPBE": 0.22, "PBEsol": 0.37}, {"member": "a free monolayer of MoS₂, with one top S in 16 missing", "note": "The lone adatom sits in the cell's one vacancy, so a binding against lone adatoms or smaller clusters sets one cluster on one vacancy against parts that each have their own. It's far weaker than the binding of an atom that arrives over the perfect sheet, and a negative value doesn't mean that the atoms repel. Its flat form's atoms differ in height by 1.6 Å, so that form isn't a level layer. A reacted structure lies 2.5 eV lower in r²SCAN+rVV10. Its own record lists doubts.", "r²SCAN+rVV10": -0.06, "PBEsol": 0.35, "rev-vdW-DF2": 0.28, "HSE06+D3(BJ)": -0.48}, {"member": "bare AlN(10-10)", "note": "Its flat form's atoms differ in height by 0.8 Å, so that form isn't a level layer. Its own record lists doubts.", "r²SCAN+rVV10": 1.55, "PBEsol": 1.87, "rev-vdW-DF2": 1.8, "HSE06+D3(BJ)": 1.46}, {"member": "bare C54-TiSi₂(001)", "note": "A reacted structure lies 1.3 eV lower in r²SCAN+rVV10. Its own record lists doubts.", "r²SCAN+rVV10": 0.86, "RPBE": 0.78, "PBEsol": 0.88}, {"member": "bare CoSi₂(111), ending in a Si–Co–Si trilayer", "note": "Its flat form's atoms differ in height by 1.0 Å, so that form isn't a level layer. Its own record lists doubts.", "r²SCAN+rVV10": -0.77, "RPBE": -0.63}, {"member": "bare GaN(10-10)", "note": "A reacted structure lies 1.3 eV lower in r²SCAN+rVV10. Its own record lists doubts.", "r²SCAN+rVV10": 1.21, "PBEsol": 1.51, "rev-vdW-DF2": 1.33, "HSE06+D3(BJ)": 1.22}, {"member": "bare IrO₂(110)", "note": "A reacted structure lies 0.8 eV lower in r²SCAN+rVV10. Its own record lists doubts.", "r²SCAN+rVV10": 0.32, "RPBE": 0.52, "PBEsol": 0.61}, {"member": "bare MgO(100)", "note": "Its own record lists doubts.", "r²SCAN+rVV10": 2.18, "PBEsol": 3.34, "rev-vdW-DF2": 3.07, "HSE06+D3(BJ)": 2.02}, {"member": "bare NiAl(110)", "note": "In RPBE its lone adatom is another, from a wider search. Its own record lists doubts.", "r²SCAN+rVV10": 1.47, "RPBE": 1.63}, {"member": "bare RuAl(110)", "note": "Its own record lists doubts.", "PBEsol": 0.25, "r²SCAN+rVV10": 0.32, "RPBE": 0.36}, {"member": "bare RuO₂(110)", "note": "Its flat form's atoms differ in height by 0.9 Å, so that form isn't a level layer. A reacted structure lies 5.2 eV lower in PBEsol. In r²SCAN+rVV10 and RPBE its lone adatom is another, from a wider search. Its own record lists doubts.", "PBEsol": 0.79, "r²SCAN+rVV10": 0.58}, {"member": "bare Si(100), with buckled dimers (p(2×2))", "note": "Its flat form's atoms differ in height by 1.7 Å, so that form isn't a level layer. Its own record lists doubts.", "r²SCAN+rVV10": 0.64, "HSE06+D3(BJ)": 0.88}, {"member": "bare TaC(100)", "r²SCAN+rVV10": 1.61, "RPBE": 1.61, "PBEsol": 1.84}, {"member": "bare TiC(100)", "note": "Its own record lists doubts.", "r²SCAN+rVV10": 1.17, "RPBE": 1.14, "PBEsol": 1.23}, {"member": "bare TiN(100)", "r²SCAN+rVV10": 1.96, "RPBE": 2.01, "PBEsol": 2.25}, {"member": "bare TiN(111), ending in Ti", "note": "Its own record lists doubts.", "PBEsol": 1.01, "r²SCAN+rVV10": 0.94, "RPBE": 0.89}, {"member": "bare WC(0001), ending in W", "r²SCAN+rVV10": 0.47, "RPBE": 0.44, "PBEsol": 0.54}, {"member": "bare ZrN(100)", "note": "Its own record lists doubts.", "r²SCAN+rVV10": 1.47, "RPBE": 1.44, "PBEsol": 1.65}, {"member": "bare cubic TaN(100), distorted", "note": "A reacted structure lies 0.5 eV lower in PBEsol. Its own record lists doubts.", "PBEsol": 1.54, "r²SCAN+rVV10": 1.4, "RPBE": 1.36}, {"member": "bare hexagonal La₂O₃(0001)", "note": "Its flat form's atoms differ in height by 1.0 Å, so that form isn't a level layer. Its own record lists doubts.", "r²SCAN+rVV10": 2.39, "PBEsol": 3.2, "rev-vdW-DF2": 2.92, "HSE06+D3(BJ)": 2.05}, {"member": "bare monoclinic HfO₂(-111)", "note": "Its own record lists doubts.", "PBEsol": 3.09, "rev-vdW-DF2": 2.82, "HSE06+D3(BJ)": 2.0}, {"member": "bare monoclinic WO₃(001)", "note": "Its own record lists doubts.", "r²SCAN+rVV10": -0.34, "PBEsol": -0.38, "rev-vdW-DF2": -0.17, "HSE06+D3(BJ)": -0.08}, {"member": "bare monoclinic ZrO₂(-111)", "note": "Its own record lists doubts.", "r²SCAN+rVV10": 2.17, "PBEsol": 2.45, "rev-vdW-DF2": 2.4, "HSE06+D3(BJ)": 2.06}, {"member": "bare rutile TiO₂(110)", "note": "Its own record lists doubts.", "r²SCAN+rVV10": 1.38, "PBEsol": 1.77, "HSE06+D3(BJ)": 1.31}, {"member": "bare tetragonal W₂N(001), of the β-Mo₂N type", "note": "A reacted structure lies 2.0 eV lower in PBEsol. Its own record lists doubts.", "PBEsol": 0.71, "r²SCAN+rVV10": 0.67, "RPBE": 0.67}, {"member": "bare α-Al₂O₃(0001)", "note": "Its flat form's atoms differ in height by 1.6 Å, so that form isn't a level layer. Its own record lists doubts.", "r²SCAN+rVV10": 2.06, "PBEsol": 2.81, "rev-vdW-DF2": 2.62, "HSE06+D3(BJ)": 1.91}, {"member": "bare α-MoO₃(010)", "note": "Its flat form's atoms differ in height by 2.4 Å, so that form isn't a level layer. Its own record lists doubts.", "r²SCAN+rVV10": 0.15, "PBEsol": 0.36, "rev-vdW-DF2": 0.35, "HSE06+D3(BJ)": 0.2}, {"member": "bare β-Mo₂N(001)", "note": "Its own record lists doubts.", "PBEsol": 0.83, "r²SCAN+rVV10": 0.91, "RPBE": 0.94}, {"member": "bare β-Si₃N₄(0001)", "note": "Its flat form's atoms differ in height by 0.8 Å, so that form isn't a level layer. Its heaped form reaches 1.4 Å deeper than the flat one, into the surface or a hollow of it, and so isn't a mound on top. Its own record lists doubts.", "r²SCAN+rVV10": -0.11, "PBEsol": 0.18, "rev-vdW-DF2": 0.14, "HSE06+D3(BJ)": -0.15}, {"member": "bare θ-TaN(0001), ending in Ta", "note": "Its own record lists doubts.", "PBEsol": 0.57, "r²SCAN+rVV10": 0.43, "RPBE": 0.4}, {"member": "fluorinated α-Al₂O₃(0001), with 15.3 bridging F per nm²", "note": "Its flat form's atoms differ in height by 1.0 Å, so that form isn't a level layer.", "r²SCAN+rVV10": 1.87, "PBEsol": 3.08, "rev-vdW-DF2": 2.82, "HSE06+D3(BJ)": 1.61}, {"member": "graphene", "note": "In PBEsol and rev-vdW-DF2 its lone adatom is another, from a wider search. Its own record lists doubts.", "r²SCAN+rVV10": 2.2, "PBEsol": 2.94, "rev-vdW-DF2": 3.0}, {"member": "hydroxylated monoclinic HfO₂(-111), with 2.3 terminal OH and 2.3 bridging OH per nm²", "note": "A reacted structure lies 1.4 eV lower in r²SCAN+rVV10. Its own record lists doubts.", "r²SCAN+rVV10": 1.9, "PBEsol": 2.33, "rev-vdW-DF2": 2.27, "HSE06+D3(BJ)": 1.73}, {"member": "hydroxylated α-Al₂O₃(0001), with 15.3 bridging OH per nm²", "note": "Its flat form's atoms differ in height by 1.1 Å, so that form isn't a level layer. Its own record lists doubts.", "r²SCAN+rVV10": 1.95, "PBEsol": 3.15, "rev-vdW-DF2": 2.88, "HSE06+D3(BJ)": 1.62}, {"member": "monolayer 1T-HfS₂", "note": "Its flat form's atoms differ in height by 1.6 Å, so that form isn't a level layer. A reacted structure lies 0.4 eV lower in r²SCAN+rVV10. Its own record lists doubts.", "r²SCAN+rVV10": 0.42, "PBEsol": 0.33, "rev-vdW-DF2": 0.43, "HSE06+D3(BJ)": 0.16}, {"member": "monolayer 1T-PtSe₂", "note": "Its flat form's atoms differ in height by 1.5 Å, so that form isn't a level layer. A reacted structure lies 7.1 eV lower in r²SCAN+rVV10. Its own record lists doubts.", "r²SCAN+rVV10": 1.43, "PBEsol": 1.73, "rev-vdW-DF2": 1.61, "HSE06+D3(BJ)": 1.35}, {"member": "monolayer 1T-SnS₂", "note": "Its flat form's atoms differ in height by 1.0 Å, so that form isn't a level layer. A reacted structure lies 5.0 eV lower in r²SCAN+rVV10. Its own record lists doubts.", "r²SCAN+rVV10": -0.42, "PBEsol": -0.45, "rev-vdW-DF2": -0.51, "HSE06+D3(BJ)": -0.42}, {"member": "monolayer MoSe₂", "note": "A reacted structure lies 3.5 eV lower in r²SCAN+rVV10. In PBEsol and rev-vdW-DF2 its lone adatom is another, from a wider search. Its own record lists doubts.", "r²SCAN+rVV10": 1.76, "PBEsol": 2.5, "HSE06+D3(BJ)": 1.44}, {"member": "monolayer MoS₂", "note": "Its flat form's atoms differ in height by 0.9 Å, so that form isn't a level layer. A reacted structure lies 2.9 eV lower in r²SCAN+rVV10. Its own record lists doubts.", "r²SCAN+rVV10": 1.82, "HSE06+D3(BJ)": 1.46}, {"member": "monolayer MoTe₂", "note": "In r²SCAN+rVV10 the lone adatom has sunk into the surface, while 4 of the 4 atoms of the cluster that the energies use lie over 1.5 Å higher. So its bindings against lone adatoms include the cost of bringing those up, and don't say how atoms bind when they meet on top of the surface. A reacted structure lies 8.8 eV lower in r²SCAN+rVV10. Its own record lists doubts.", "r²SCAN+rVV10": -0.51, "PBEsol": -0.15, "rev-vdW-DF2": -0.27, "HSE06+D3(BJ)": -1.01}, {"member": "monolayer WSe₂", "note": "A reacted structure lies 3.6 eV lower in r²SCAN+rVV10. Its own record lists doubts.", "r²SCAN+rVV10": 1.85, "HSE06+D3(BJ)": 1.62}, {"member": "monolayer WS₂", "note": "Its flat form's atoms differ in height by 0.9 Å, so that form isn't a level layer. In rev-vdW-DF2 its lone adatom is another, from a wider search. Its own record lists doubts.", "r²SCAN+rVV10": 1.96, "HSE06+D3(BJ)": 1.69}, {"member": "monolayer h-BN", "note": "Its flat form's atoms differ in height by 1.1 Å, so that form isn't a level layer.", "r²SCAN+rVV10": 2.07, "PBEsol": 3.35, "rev-vdW-DF2": 3.01, "HSE06+D3(BJ)": 1.82}, {"member": "α-cristobalite SiO₂(101) with 2.4 OSiMe₃ and 2.4 OH per nm²", "note": "Its flat form's atoms differ in height by 1.9 Å, so that form isn't a level layer. A reacted structure lies 2.7 eV lower in r²SCAN+rVV10. Its own record lists doubts.", "r²SCAN+rVV10": 1.98, "PBEsol": 3.26, "rev-vdW-DF2": 2.87, "HSE06+D3(BJ)": 1.67}, {"member": "α-cristobalite SiO₂(101) with 4.9 Cl per nm²", "note": "A reacted structure lies 2.2 eV lower in r²SCAN+rVV10. Its own record lists doubts.", "r²SCAN+rVV10": 2.14, "PBEsol": 3.48, "rev-vdW-DF2": 3.12, "HSE06+D3(BJ)": 1.82}, {"member": "α-cristobalite SiO₂(101) with 4.9 F per nm²", "note": "Its flat form's atoms differ in height by 1.2 Å, so that form isn't a level layer. A reacted structure lies 0.6 eV lower in r²SCAN+rVV10. Its own record lists doubts.", "r²SCAN+rVV10": 2.2, "PBEsol": 3.48, "rev-vdW-DF2": 3.15, "HSE06+D3(BJ)": 1.92}, {"member": "α-cristobalite SiO₂(101) with 4.9 NH₂ per nm²", "note": "Its own record lists doubts.", "r²SCAN+rVV10": 2.04, "PBEsol": 3.35, "rev-vdW-DF2": 3.03, "HSE06+D3(BJ)": 1.71}, {"member": "α-cristobalite SiO₂(101) with 4.9 Si–CH₃ per nm²", "note": "Its own record lists doubts.", "r²SCAN+rVV10": 1.98, "PBEsol": 3.26, "rev-vdW-DF2": 2.95, "HSE06+D3(BJ)": 1.66}, {"member": "α-cristobalite SiO₂(101) with 4.9 Si–H per nm²", "note": "Its flat form's atoms differ in height by 1.0 Å, so that form isn't a level layer. A reacted structure lies 2.2 eV lower in r²SCAN+rVV10. Its own record lists doubts.", "r²SCAN+rVV10": 2.12, "PBEsol": 3.39, "rev-vdW-DF2": 3.03, "HSE06+D3(BJ)": 1.86}, {"member": "α-cristobalite SiO₂(101) with 4.9 single silanols per nm²", "note": "Its flat form's atoms differ in height by 0.9 Å, so that form isn't a level layer. A reacted structure lies 1.4 eV lower in r²SCAN+rVV10. Its own record lists doubts.", "r²SCAN+rVV10": 2.13, "PBEsol": 3.39, "HSE06+D3(BJ)": 1.87}, {"member": "β-Si₃N₄(10-10) with 4.5 NH₂ and 4.5 NH per nm²", "note": "A reacted structure lies 0.8 eV lower in r²SCAN+rVV10. Its own record lists doubts.", "r²SCAN+rVV10": 2.1, "PBEsol": 3.32, "rev-vdW-DF2": 3.06, "HSE06+D3(BJ)": 1.87}, {"member": "θ-TaN(0001), with a full layer of NH in the places of the next N", "note": "A reacted structure lies 4.9 eV lower in PBEsol. Its own record lists doubts.", "PBEsol": 0.96, "r²SCAN+rVV10": 0.66, "RPBE": 1.0}]}, {"quantity": "energy per atom over the bulk metal, in eV"}]}